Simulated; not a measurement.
{"formula": "Na4CaSi2Se6", "space_group": "C2", "property": "orbital make-up of the electronic states", "method": {"name": "r²SCAN, with Löwdin's projections of the states", "program": "our DFT code", "known_error": "In our tests on 61 crystals, our DFT code and VASP agreed within 0.05 eV on a centre and 1 point on a share nine times in ten, but another choice of orbitals often changes a share by 10 to 60% of itself, and typically moves a centre by 0.1 eV, or by 0.3 for an early metal's d and 0.7 for a metal's p."}, "notes": ["Our DFT code projects the states on free atoms' orbitals, made orthogonal by Löwdin's method, and our own script averages over energy, so counts and shares are approximate.", "A shell's centre is the mean energy of the middle 80% of its filled states, over all its element's atoms, and its marks are the means around their 10% and 90% points. Its count includes its share of the bonds, so a formally empty shell has one too.", "Energies are from the valence-band top, and states are counted down to −17 eV. A shell may have gaps between its marks, so its centre is a mean and needn't be a level. Weight in a distant band can pull a mark far out, and the centre too.", "The shares of the highest filled and the lowest empty state are means over any states that are degenerate with them. Those within 0.3 eV can differ, since a flatter band nearby can outweigh that state.", "The empty d shell of Ca is projected on for the shares, and not for the counts.", "The d shell of Ca is wide enough to take in part of the neighbours' states, so its weight in the filled states can be too high.", "These states are calculated without spin–orbit coupling, which would split Se 4p.", "The remaining notes are on the crystal's structure and ground state.", "The gap in r²SCAN is typically 20 to 30% too narrow, by our tests."], "caution": "Some of these results are doubtful; see the notes after them.", "structure": {"cell": {"a": 7.834, "b": 12.188, "c": 7.062, "beta": 107.09}, "sites": [["Na", "2a", 0, 0, 0], ["Na", "2a", 0, 0.3082, 0], ["Na", "2a", 0, 0.6439, 0], ["Na", "2b", 0, 0.4691, 0.5], ["Ca", "2b", 0, 0.8257, 0.5], ["Si", "4c", 0.1557, 0.1505, 0.5564], ["Se", "4c", 0.2398, 0.9943, 0.742], ["Se", "4c", 0.2462, 0.6528, 0.7174], ["Se", "4c", 0.2464, 0.8024, 0.2525]], "relaxed_in": "r²SCAN", "starting_structure": "a guess, made by putting other elements into another crystal's structure, and relaxing or resizing it with learned potentials"}, "values": {"filled_shells": {"Si 3p": {"electrons_per_atom": 2.4, "centre_eV": null, "lower_mark_eV": null, "upper_mark_eV": -1.5}, "Se 4p": {"electrons_per_atom": 5.0, "centre_eV": -1.58, "lower_mark_eV": -3.9, "upper_mark_eV": -0.4}}, "shares_within_0.3_eV_of_the_valence_band_top_percent": {"Se 4p": 85, "Si 3p": 8, "Ca 3d": 1, "the rest": 6}, "shares_within_0.3_eV_of_the_conduction_band_bottom_percent": {"Se 4p": 28, "Si 3p": 12, "Ca 3d": 6, "the rest": 54}, "shares_of_the_highest_filled_state_percent": {"Se 4p": 78, "Si 3p": 13, "the rest": 9}, "shares_of_the_lowest_empty_state_percent": {"Se 4p": 34, "Si 3p": 7, "Ca 3d": 2, "the rest": 57}}, "ground_state": {"method": "r²SCAN", "program": "our DFT code", "energy_above_hull_meV_per_atom": 0, "magnetic_order": "none"}, "notes_on_the_results": {"notes": ["Part of Si 3p lies far down, among the s bands, which pull its lower mark down to −12.0 eV, and can pull its centre too, which comes out at −4.82 eV, so neither is given as a value.", "The rest of the states lies in shells that aren't named, such as most elements' outer s, or in no orbital, as between the atoms. At the conduction-band bottom it is so large that the named shells are a poor description. Most metals' empty p shells aren't projected on, so their neighbours' counts and shares take in part of that weight."]}, "run_times": {"this_property": ["Our DFT code, r²SCAN single point with density of states, 2 runs (13 atoms, 4×4×4 k-mesh, 9×9×9 k-mesh for the density of states): 43 to 48 s each on 16 vCPUs (AMD EPYC).", "Of these, the runs added for the analysis of the shells (methods run: r²SCAN) used 13 vCPU-minutes.", "Of these, the runs added for the analysis of the band edges (methods run: r²SCAN) used 11 vCPU-minutes.", "A calculation may also rest on runs that weren't added for it."]}}